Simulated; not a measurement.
{"material": "Im-3m Mo(111) on Fm-3m CeO₂(111)", "family": "metals on semiconductors and insulators", "design": {"substrate": "CeO2", "film": "Mo", "fit": 1}, "method": "One abrupt interface between two stoichiometric slabs in vacuum, at 0 K, with the film strained to the substrate. Indices are on the axes of each space group's standard setting. Each crystal was relaxed beforehand in r²SCAN+rVV10 in VASP. The learned potential PET-MAD ranked its faces and endings, and with D3 chose the arrangement, and but for magnetic metals and some other magnets set the film's thinning and inner displacements and each slab's far face, which DFT holds as they are. r²SCAN+rVV10 in our DFT code (PAW, 480 eV, dipole correction) relaxed up to 6 Å on each side of the interface, and the same atoms of each slab alone, for up to three pairs of endings. The values are those of the pair with the highest work of separation less the cost of its two cuts, which is the potential's less what the bare slabs gain in DFT. Band edges are those of the unstrained bulk crystals in HSE06, plus any spin–orbit shift from r²SCAN in VASP, lined up by the atoms' potentials in each slab's middle, and followed to the interface along any field there.", "check_against_measurements": {"summary": "The barriers were compared with published measurements on 249 pairs, whatever face was measured and with a pair's two barriers related by its measured gap, and were 0.45 eV off for electrons and 0.53 for holes (root mean square), with the largest misses on wide gaps. Their differences between two substrates under one metal beat predicting none, though for electrons only narrowly without the gaps of over 5 eV, but those between two metals on one substrate didn't: they were 0.44 eV off against 0.38, though 70% of those measured at 0.2 eV or more had the right sign. The works were compared with those of 62 pairs, mostly from liquid drops on ceramics or glass and then raised by 28% (the median by which the solid metals' calculated surface energies exceed their liquids' measured surface tensions), and were 0.76 J/m² too high on average, most of all on nitrides, SiC and diamond, and their differences were worse than predicting none (1.04 against 0.54 J/m²). The dipole is unchecked. Where two metals' barriers were calculated to differ by 0.65 eV or more, the measured difference was typically a third of that, so a ranking of metals is the calculation's, and may not hold in real contacts. The 25 electron barriers that were calculated at 0.6 eV or less, with 1.5 eV or more for holes, were 0.5 eV too low on average. About a fifth of the library was added after this comparison: most of its magnets, ordered alloys and semimetals, every crystal of over 24 atoms, and those with Pr, Nd or a noble gas. Eleven electron barriers with those metals, seven of them Cr's, were then 0.77 eV off, or 0.43 without Cr on BN, which was 2.2 eV too low. Three more were stopped unfinished.", "properties": {"electron barrier": {"bar": "missed, with an error in a change of substrate of 0.63 eV, against a bar of 0.40 and 1.31 for predicting no change", "least_change_taken_as_resolved": "0.65 eV"}, "hole barrier": {"bar": "missed, with an error in a change of substrate of 0.80 eV, against a bar of 0.40 and 1.71 for predicting no change", "least_change_taken_as_resolved": "0.8 eV"}}, "failed": {"a barrier's change between two metals on one substrate": "an error of 0.44 eV, against a bar of 0.40 and 0.38 for predicting no change", "work of separation": "an error in a change of 1.04 J/m², against a bar of 0.45 and 0.54 for predicting no change"}}, "known_limit": "Against measurements of liquid metals on crystals with a gap, this method's works of separation did worse than predicting no change. They are those of ideal, clean faces, and can be many times the measured ones, above all on diamond, SiC and nitrides.", "warnings": ["Nothing tests whether the two crystals would react, or whether this interface could be grown. Other faces, endings or oxygen contents can give very different values."], "caution": "Some of these results are doubtful; see the notes after them.", "substrate": {"formula": "CeO2", "space_group": "Fm-3m", "lattice_lengths_A": [5.422, 5.422, 5.422], "face": "(111)", "cells_in_the_ending": 1, "outer_planes_before_relaxing": "O, Ce at 0.8 Å, O at 1.6 Å", "hse06_gap_eV": 3.48, "r2scan_rvv10_gap_without_spin_orbit_coupling_eV": 2.23, "spin_orbit_coupling_included": true, "bare_ionisation_energy_eV": 7.22, "bare_electron_affinity_eV": 3.74}, "film": {"formula": "Mo", "space_group": "Im-3m", "lattice_lengths_A": [3.149, 3.149, 3.149], "face": "(111)", "cells_in_the_ending": 1, "outer_planes_before_relaxing": "Mo, Mo at 0.9 Å, Mo at 1.8 Å, Mo at 2.7 Å", "note": "The lattice lengths are the unstrained crystal's, and the bare levels the strained film's.", "bare_work_function_eV": 3.99}, "fit": "3 cells of Mo(111) on 4 of CeO₂(111), with [11-2] along [10-1], in 50.9 Å² and 111 atoms; the film is strained by −0.6% and −0.6% in the plane and +0.5% along its normal", "values": {"electron_barrier_eV": 0.74, "hole_barrier_eV": 2.74, "work_of_separation_J_per_m2": 2.27, "shortest_distance_across_A": 1.94, "interface_dipole_eV": -0.49}, "standard_errors": {"electron_barrier_eV": 0.2, "hole_barrier_eV": 0.2, "interface_dipole_eV": 0.2}, "definitions": {"electron_barrier_eV": "The substrate's conduction edge less the Fermi level.", "hole_barrier_eV": "The Fermi level less the substrate's valence edge.", "work_of_separation_J_per_m2": "The energy to part the interface into two relaxed slabs, with the film still strained.", "shortest_distance_across_A": "The shortest distance between an atom of the substrate and one of the film.", "interface_dipole_eV": "How far joining raises the film's levels against the substrate's, from where a common vacuum level puts them.", "standard_errors": "Rough allowances for tied endings, a field in a slab, charge in r²SCAN's bands or a semimetal's gap on the k-mesh. They aren't statistical, and leave out the method's own error."}, "search": ["the learned potential PET-MAD, with D3's dispersion, relaxed 32 placings, and has a work of separation of 2.64 J/m² for this one", "CeO₂ ends, before relaxing and in one cell of its face, in O, Ce at 0.8 Å, O at 1.6 Å"], "other_endings": [], "bonding": "shortest distance across 1.94 Å (Mo–O, the film's atom first); contacts within 1.17 times their covalent radii and 0.7 Å of both atoms' shortest: Mo–O 7.9 per nm² at 1.94–2.05 Å, Mo–Ce 2.0 per nm² at 3.74 Å", "structure": {"cell_A": [[7.668, 0.0, 0.0], [-3.834, 6.641, 0.0], [0.0, 0.0, 43.2]], "symbols": "O Ce O O Ce O O Ce O O Ce O O Ce O O Ce O O Ce O O Ce O O Ce O O Ce O O Ce O O Ce O O Ce O O Ce O O Ce O O Ce O O Ce O O Ce O O Ce O O Ce O O Ce O O Ce O O Ce O O Ce O Mo Mo Mo Mo Mo Mo Mo Mo Mo Mo Mo Mo Mo Mo Mo Mo Mo Mo Mo Mo Mo Mo Mo Mo Mo Mo Mo Mo Mo Mo Mo Mo Mo Mo Mo Mo Mo Mo Mo", "substrate_atoms": 72, "positions_from_the_learned_potential_A": [[0.0, 0.0, 6.8], [1.92, 1.11, 7.55], [0.0, 2.21, 8.35], [1.92, 1.11, 9.87], [-0.0, 2.22, 10.67], [3.83, 6.64, 11.44], [0.0, 2.21, 13.01], [-0.0, 0.0, 13.79], [1.92, 1.11, 14.57], [-0.0, 0.0, 16.14], [1.92, 1.11, 16.92], [0.0, 2.21, 17.7], [1.91, 1.1, 19.3], [0.0, 2.22, 20.02], [0.0, 0.0, 20.92], [-0.0, 2.27, 22.48], [3.83, 6.64, 23.14], [1.81, 1.19, 24.12], [-1.91, 3.32, 6.8], [0.0, 4.43, 7.55], [-1.92, 5.54, 8.35], [0.0, 4.43, 9.87], [-1.92, 5.54, 10.67], [5.75, 3.32, 11.44], [-1.92, 5.53, 13.01], [5.75, 3.32, 13.79], [0.0, 4.43, 14.57], [5.75, 3.32, 16.14], [0.0, 4.43, 16.92], [-1.92, 5.53, 17.7], [0.0, 4.43, 19.31], [-1.92, 5.53, 20.02], [5.75, 3.3, 20.89], [-1.87, 5.5, 22.48], [5.8, 3.23, 23.15], [0.01, 4.43, 24.39], [3.84, 0.0, 6.8], [5.75, 1.11, 7.55], [3.84, 2.21, 8.35], [5.75, 1.11, 9.87], [3.83, 2.22, 10.67], [0.0, 6.64, 11.44], [3.83, 2.21, 13.01], [3.83, 0.0, 13.79], [5.75, 1.11, 14.57], [3.83, 0.0, 16.14], [5.75, 1.11, 16.92], [3.83, 2.21, 17.7], [5.76, 1.1, 19.3], [3.83, 2.21, 20.02], [3.82, 0.01, 20.9], [3.84, 2.22, 22.49], [3.73, 0.01, 23.15], [5.72, 0.97, 24.13], [1.92, 3.32, 6.8], [3.84, 4.43, 7.55], [1.92, 5.54, 8.35], [3.84, 4.43, 9.87], [1.92, 5.54, 10.67], [1.92, 3.32, 11.44], [1.92, 5.53, 13.01], [1.92, 3.32, 13.79], [3.83, 4.43, 14.57], [1.92, 3.32, 16.14], [3.83, 4.43, 16.92], [1.92, 5.53, 17.7], [3.83, 4.43, 19.3], [1.91, 5.54, 20.02], [1.93, 3.32, 20.9], [1.87, 5.51, 22.47], [1.97, 3.41, 23.15], [3.96, 4.47, 24.13], [1.28, 2.21, 36.4], [-1.27, 2.21, 35.68], [-3.83, 6.64, 34.94], [1.28, 2.21, 33.95], [-1.27, 2.21, 33.05], [-3.83, 6.64, 32.15], [1.28, 2.21, 31.19], [6.39, 2.21, 30.27], [3.84, 6.64, 29.4], [1.26, 2.25, 28.48], [-1.24, 2.32, 27.5], [-3.83, 6.64, 26.84], [1.41, 1.89, 25.9], [-2.55, 4.42, 36.4], [2.56, 4.42, 35.68], [3.84, 2.21, 34.94], [-2.55, 4.42, 33.95], [2.56, 4.42, 33.05], [3.84, 2.21, 32.15], [-2.55, 4.43, 31.19], [2.56, 4.42, 30.27], [3.84, 2.21, 29.37], [-2.51, 4.43, 28.48], [2.45, 4.4, 27.5], [3.84, 2.21, 26.77], [4.78, 4.48, 25.9], [1.28, 6.64, 36.4], [-1.27, 6.64, 35.68], [0.0, 4.42, 34.94], [1.28, 6.64, 33.95], [-1.27, 6.64, 33.05], [0.0, 4.42, 32.15], [1.28, 6.64, 31.19], [2.56, 0.0, 30.27], [0.0, 4.42, 29.4], [1.26, 6.6, 28.48], [-1.2, 6.55, 27.5], [0.0, 4.42, 26.34], [5.33, 0.25, 25.9]], "relaxed_positions_A": [[0.0, 0.0, 6.8], [1.92, 1.11, 7.55], [0.0, 2.21, 8.35], [1.92, 1.11, 9.87], [-0.0, 2.22, 10.67], [3.83, 6.64, 11.44], [0.0, 2.21, 13.01], [0.0, 0.0, 13.79], [1.92, 1.11, 14.57], [0.0, 0.0, 16.14], [1.92, 1.11, 16.92], [0.0, 2.21, 17.7], [1.91, 1.11, 19.29], [0.0, 2.21, 20.03], [-0.0, -0.0, 20.91], [0.0, 2.25, 22.47], [3.83, 6.64, 23.16], [1.79, 1.21, 24.15], [-1.91, 3.32, 6.8], [0.0, 4.43, 7.55], [-1.92, 5.54, 8.35], [0.0, 4.43, 9.87], [-1.92, 5.54, 10.67], [5.75, 3.32, 11.44], [-1.92, 5.53, 13.01], [5.75, 3.32, 13.79], [0.0, 4.43, 14.57], [5.75, 3.32, 16.14], [0.0, 4.43, 16.92], [-1.92, 5.53, 17.7], [0.0, 4.43, 19.3], [-1.92, 5.53, 20.03], [5.74, 3.3, 20.9], [-1.88, 5.51, 22.47], [5.8, 3.25, 23.14], [-0.0, 4.43, 24.39], [3.84, 0.0, 6.8], [5.75, 1.11, 7.55], [3.84, 2.21, 8.35], [5.75, 1.11, 9.87], [3.83, 2.22, 10.67], [0.0, 6.64, 11.44], [3.83, 2.21, 13.01], [3.83, 0.0, 13.79], [5.75, 1.11, 14.57], [3.83, 0.0, 16.14], [5.75, 1.11, 16.92], [3.83, 2.21, 17.7], [5.75, 1.1, 19.29], [3.83, 2.21, 20.03], [3.82, 0.01, 20.9], [3.83, 2.21, 22.52], [3.75, -0.01, 23.14], [5.72, 0.94, 24.15], [1.92, 3.32, 6.8], [3.84, 4.43, 7.55], [1.92, 5.54, 8.35], [3.84, 4.43, 9.87], [1.92, 5.54, 10.67], [1.92, 3.32, 11.44], [1.92, 5.53, 13.01], [1.92, 3.32, 13.79], [3.83, 4.43, 14.57], [1.92, 3.32, 16.14], [3.83, 4.43, 16.92], [1.92, 5.53, 17.7], [3.84, 4.43, 19.29], [1.91, 5.54, 20.03], [1.94, 3.32, 20.9], [1.88, 5.52, 22.47], [1.96, 3.4, 23.14], [3.99, 4.49, 24.15], [1.28, 2.21, 36.46], [-1.28, 2.21, 35.74], [-3.83, 6.64, 35.0], [1.28, 2.21, 34.0], [-1.28, 2.21, 33.1], [-3.83, 6.64, 32.21], [1.28, 2.21, 31.25], [6.38, 2.2, 30.35], [3.84, 6.64, 29.48], [1.26, 2.24, 28.57], [-1.23, 2.31, 27.59], [-3.83, 6.63, 26.9], [1.42, 1.89, 25.94], [-2.55, 4.42, 36.46], [2.56, 4.42, 35.74], [3.84, 2.21, 35.0], [-2.55, 4.42, 34.0], [2.56, 4.42, 33.1], [3.84, 2.21, 32.21], [-2.56, 4.42, 31.25], [2.57, 4.42, 30.35], [3.83, 2.21, 29.44], [-2.52, 4.43, 28.57], [2.44, 4.42, 27.58], [3.83, 2.21, 26.85], [4.76, 4.47, 25.94], [1.28, 6.64, 36.46], [-1.28, 6.64, 35.74], [0.0, 4.42, 35.0], [1.28, 6.64, 34.0], [-1.28, 6.64, 33.1], [0.0, 4.42, 32.21], [1.28, 6.64, 31.25], [2.55, 0.01, 30.35], [0.0, 4.42, 29.46], [1.26, 6.61, 28.57], [-1.21, 6.55, 27.58], [0.0, 4.43, 26.43], [5.33, 0.29, 25.94]], "largest_force_eV_per_A": 0.051}, "notes_on_the_results": {"warnings": ["The Fermi level has reached r²SCAN's own conduction band, whose carriers hold it back, so the barriers are less sure. The edges are read just behind the relaxed atoms."]}, "run_times": ["structure search with the learned potential PET-MAD and D3 (111 atoms): 245 s on 16 vCPUs (AMD EPYC).", "r²SCAN+rVV10 potentials and edges of a bulk crystal in our DFT code (3 atoms): 14 s on 16 vCPUs (AMD EPYC).", "HSE06 band edges of a bulk crystal in our DFT code (3 atoms): 74 s on 16 vCPUs (AMD EPYC).", "r²SCAN+rVV10 relaxation of a slab in our DFT code, 3 runs (72 to 111 atoms): 618 to 7,147 s each on 16 vCPUs (AMD EPYC).", "r²SCAN+rVV10 single point of a slab in our DFT code (111 atoms): 3,791 s on 60 vCPUs (AMD EPYC).", "r²SCAN+rVV10 single point of a slab in our DFT code (72 atoms): 889 s on 16 vCPUs (AMD EPYC).", "r²SCAN+rVV10 relaxation of a slab in our DFT code (39 atoms): 77 s on 16 vCPUs (AMD EPYC).", "r²SCAN+rVV10 single point of a slab in our DFT code (39 atoms): 124 s on 16 vCPUs (Intel Xeon)."]}